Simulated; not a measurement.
{"reaction": "Ru(CH3)Cp(CO)2 + HCOOH → Ru(HCOO)(CH3)(CO)2 + CpH", "what": "Protolysis in the gas: the HCOO of HCOOH takes the place of Cp on Ru, and that leaves with its H.", "abbreviations": {"CpH": "cyclopentadiene, C5H6", "Cp": "cyclopentadienyl, C5H5", "HCOO": "formate"}, "about": "One reaction of two uncharged molecules in the gas. The first is a precursor for atomic layer or chemical vapour deposition, a fragment of one or the product of its earlier exchanges, and the other a co-reactant, etchant, by-product or radical that it may meet. Such reactions run where doses overlap, and are only analogues of those on a surface. The reaction was listed by rule, so the same pair may react faster in another way, and its molecules may never have been made. Each is taken as a monomer, though some, such as BH3 and many of Al's, dimerise. Formulas show which atoms are joined, and no multiple bonds.", "method": {"program": "PySCF 2.15.1, in Gaussian basis sets with density fitting. Elements beyond Kr have scalar-relativistic core potentials, and lighter ones no relativity.", "search": "The learned potential OrbMol-v2 searched each molecule's shapes, conformers and spins. It sought the path from random guesses with the bonds half made, and by drawing the free molecules together, and followed each saddle down on both sides. Isomers of one complex are taken to interconvert freely.", "structures": "The lowest few forms of each molecule and the lowest path's saddles were relaxed in ωB97X-D3(BJ), in def2-TZVP with def2-SVP on C and H. So were that path's intermediates, and the reactants' complex and the deepest one where the potential binds them by over 34 kJ/mol, in one whole spin. That functional also gave the harmonic vibrations (by finite differences), the dipoles, the Mayer bond orders and the Hirshfeld charges, whose free atoms are spherical, spin-restricted Hartree–Fock ones. A structure that is marked as repeated is ωB97X-V's instead, as are its vibrations.", "energies": "Single points on those structures in def2-TZVPD, with no counterpoise correction. ωB97M-V is the main method, and each molecule has the spin that is lowest in it. Open shells are unrestricted, and so is a singlet saddle, pair's complex or molecule with a partly filled d shell, where ωB97X-D3(BJ) finds that lower. Those states were tested for stability only in that functional, from which the others start. The d⁰ molecules of Cr, Ru and Os were tested too, unless a doubt says otherwise, but are taken as open shells only where all four functionals prefer that by 8 kJ/mol or more, since exact exchange favours it. Other singlet molecules are restricted and untested. r²SCAN has no exact exchange, and usually puts barriers too low. Spin–orbit coupling is left out, but for the levels of free O, OH and halogen atoms, which are from separate first-order PBE0 runs in our DFT code.", "thermal_terms": "Ideal gases at 1 bar, of rigid rotors with unscaled harmonic vibrations, each in one conformer. The entropy of modes under about 100 cm⁻¹ is damped by Grimme's formula. All the methods share these terms.", "rates": "Transition-state theory from the free reactants over each saddle, with Eckart's tunnelling. That is in series with their meeting, as hard spheres 5 Å across, and with the products' parting, by detailed balance with such a meeting (or for a single product, with its falling apart at kT/h). They're forward rates, in the limit of high pressure, with any complex in a steady state. An error of 10 kJ/mol changes one eightfold at 300 °C. The shared entropies' error can be tenfold too, and isn't in the spread."}, "known_errors": ["Against measurements on small molecules, ωB97M-V missed three of our five marks. Its reaction enthalpies are off by 7 kJ/mol on average (8%) in 27 cases with no transition metal, which passed, and by 20 (24%) in 14 with one, which missed. Its 16 rates of abstraction are off threefold on average, which passed. Its 12 other rates are off twentyfold, and their changes between like cases by 106%, which missed. The worst are its only two of transition metals: Ti(NMe2)4 with NH3 is ten million times too slow, for no known reason, and Fe(CO)4 with H2, which changes spin, 20,000 times too fast. Its 20 activation energies are off by 7 kJ/mol (42%), which missed. In that order CCSD(T), which lacks that Ti case, is off by 6%, 16%, elevenfold, eightfold and 21%. Four more cases have no calculated rate. Nearly all the rates are of silanes and germanes, and none is of Mo, W, Ru, Rh or Ir, nor of an exchange between centres, a silylation, an addition to an oxo or a transfer of O.", "In 47 random cases with a rate, most of them small, a separate search from other random starts gave one over ten times higher in 1 (2%), by 300,000 times, and over ten times lower in 2.", "DFT refines only the potential's lowest saddle for a stage, unless that fails. "], "molecules": {"Ru(CH3)Cp(CO)2": {"spin": "singlet", "reacting_bonds": ["Ru–C 2.25 Å, order 0.38; summed over that group's 5 donor atoms, 1.84"], "charges_e": ["Ru +0.33"], "dipole_D": 3.07, "symmetry_number": 1}, "HCOOH": {"spin": "singlet", "reacting_bonds": ["H–O 0.97 Å, order 0.95"], "dipole_D": 1.52, "symmetry_number": 1}, "Ru(HCOO)(CH3)(CO)2": {"spin": "singlet", "reacting_bonds": ["Ru–O 2.15 Å, order 0.38; summed over that group's 2 donor atoms, 0.77"], "charges_e": ["Ru +0.44"], "dipole_D": 0.59, "symmetry_number": 1}, "CpH": {"spin": "singlet", "reacting_bonds": ["H–C 1.11 Å, order 0.92"], "dipole_D": 0.49, "symmetry_number": 2}}, "reaction_enthalpy_at_298_K_kJ_mol": {"ωB97M-V": 98.2, "PW6B95-D3(BJ)": 94.9, "PBE0-D3(BJ)": 97.2, "r²SCAN-D4": 79.9, "range": "18.3 kJ/mol, 20% of their mean size", "signs": "agree"}, "of_which_zero_point_kJ_mol": -3.4, "reaction_entropy_at_298_K_J_mol_K": 11.1, "ωB97M-V_reaction_free_energy_at_1_bar_kJ_mol": {"100 °C": 93.9, "200 °C": 92.4, "300 °C": 91.0, "400 °C": 89.5}, "paths": [{"whole_spin": "singlet", "tries": 192, "path": "The lowest found. A lower one may exist.", "stages": [{"repeated": "So it was repeated in ωB97X-V, which gave any structure and vibrations here. ", "saddle_between": "the reactants' complex and the products' complex, by descents in DFT", "imaginary_mode_cm-1": "465i", "enthalpy_over_the_free_reactants_at_298_K_kJ_mol": {"ωB97M-V": 143.3, "PW6B95-D3(BJ)": 143.1, "PBE0-D3(BJ)": 133.9, "r²SCAN-D4": 108.7, "range": "34.6 kJ/mol, 26% of their mean size", "signs": "agree"}, "of_which_zero_point_kJ_mol": -11.8, "entropy_at_298_K_J_mol_K": -177.2, "parting": ["Ru–C 2.48 Å, order 0.35; summed over that group's 5 donor atoms, 0.55", "H–O 1.11 Å, order 0.58"], "forming": ["Ru–O 2.21 Å, order 0.27; summed over that group's 2 donor atoms, 0.56", "H–C 1.60 Å, order 0.32"], "charge_on_the_first_reactants_atoms_e": -0.08, "structure_Å": "Ru 0.00 0.00 0.00; C 0.66 -1.73 0.96; H 1.13 -1.45 1.92; H 1.44 -2.19 0.32; H -0.11 -2.50 1.16; C -0.16 1.47 -2.52; H -0.83 0.80 -3.06; C -0.43 2.09 -1.26; H -1.43 2.19 -0.83; C 0.67 3.00 -1.01; H 0.76 3.65 -0.14; C 1.59 2.88 -2.03; H 2.54 3.43 -2.12; C 1.11 1.88 -2.97; H 1.54 1.67 -3.95; C -1.19 -1.01 -0.97; O -1.91 -1.67 -1.57; C -1.30 0.21 1.28; O -2.08 0.34 2.11; O 1.83 0.90 0.89; C 2.44 0.80 -0.16; H 3.45 1.22 -0.34; O 1.89 0.09 -1.14; H 1.69 0.72 -2.03"}], "lowest_complexes_found": [{"what": "the reactants' complex", "enthalpy_over_the_free_reactants_at_298_K_kJ_mol": {"ωB97M-V": -24.1, "PW6B95-D3(BJ)": -21.5, "PBE0-D3(BJ)": -24.3, "r²SCAN-D4": -24.2, "range": "2.8 kJ/mol, 12% of their mean size", "signs": "agree"}, "entropy_at_298_K_J_mol_K": -152.3, "parting": ["Ru–C 2.24 Å, order 0.39; summed over that group's 5 donor atoms, 1.95", "H–O 0.98 Å, order 0.90"], "forming": ["Ru–O 3.59 Å, order 0.00", "H–C 2.93 Å, order 0.00"], "charge_on_the_first_reactants_atoms_e": 0.05}]}], "rates": {"°C": [100, 200, 300, 400], "log10_rate_constant_cm3_per_molecule_and_s": {"ωB97M-V": [-35.7, -31.3, -28.4, -26.3], "PW6B95-D3(BJ)": [-35.7, -31.3, -28.4, -26.3], "PBE0-D3(BJ)": [-34.4, -30.3, -27.6, -25.6], "r²SCAN-D4": [-30.9, -27.5, -25.3, -23.7], "range": [4.8, 3.8, 3.1, 2.6]}, "ωB97M-V_log10_chance_per_collision": [-26.2, -21.9, -19.1, -17.0], "ωB97M-V_limited_at_300_°C_by": "a saddle", "ωB97M-V_tunnelling_factor_at_the_highest_saddle": [1.2, 1.1, 1.1, 1.0]}, "doubts": ["Some of these results are doubtful; see the notes after them."], "notes_on_the_results": {"doubts": ["On the potential the singlet saddle's descent towards the reactants stops in a strained form, about 143 kJ/mol over them. The way between the two wasn't sought, so the barrier may be higher."]}, "run_times": ["search over shapes, conformers and spins, with the learned potential OrbMol-v2, 4 runs (5 to 19 atoms): 20 to 166 s each on 4 vCPUs (AMD EPYC).", "ωB97X-D3(BJ) relaxations and vibrations, and single points in four functionals, in PySCF, 2 runs (13 to 19 atoms): 1,257 to 2,860 s each on 8 vCPUs (AMD EPYC, Intel Xeon).", "ωB97X-D3(BJ) relaxations and vibrations, and single points in four functionals, in PySCF, 2 runs (5 to 11 atoms): 63 to 154 s each on 4 vCPUs (AMD EPYC).", "search for a reaction's path, with the learned potential OrbMol-v2, 3 runs (24 atoms): 1,077 to 1,444 s each on 16 vCPUs (AMD EPYC).", "ωB97X-D3(BJ) saddle search and vibrations, and single points in four functionals, in PySCF (24 atoms): 7,816 s on 16 vCPUs (Intel Xeon).", "ωB97X-V saddle search and vibrations, and single points in four functionals, in PySCF (24 atoms): 15,990 s on 32 vCPUs (Intel Xeon).", "ωB97X-D3(BJ) relaxation of a complex, its vibrations, and single points in four functionals, in PySCF (24 atoms): 3,528 s on 16 vCPUs (AMD EPYC)."]}